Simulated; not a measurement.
{"material": "Pnnm RuP₂(010) on R-3c LaAlO₃(11-20)", "family": "junctions of semiconductors and insulators", "design": {"substrate": "LaAlO3", "film": "RuP2", "fit": 1}, "method": "One abrupt interface between two stoichiometric slabs in vacuum, at 0 K, with the film strained to the substrate. Indices are on the axes of each space group's standard setting. Each crystal was relaxed beforehand in r²SCAN+rVV10 in VASP. The learned potential PET-MAD ranked its faces and endings, and with D3 chose the arrangement, and but for magnetic metals and some other magnets set the film's thinning and inner displacements and each slab's far face, which DFT holds as they are. r²SCAN+rVV10 in our DFT code (PAW, 480 eV, dipole correction) relaxed up to 6 Å on each side of the interface, and the same atoms of each slab alone, for up to three pairs of endings. The values are those of the pair with the highest work of separation less the cost of its two cuts, which is the potential's less what the bare slabs gain in DFT. Band edges are those of the unstrained bulk crystals in HSE06, plus any spin–orbit shift from r²SCAN in VASP, lined up by the atoms' potentials in each slab's middle, and followed to the interface along any field there.", "check_against_measurements": {"summary": "The valence offsets were compared with published measurements on 103 pairs, whatever face was measured, and the conduction offsets on 40, many of them derived from measured gaps. They were 0.91 and 0.93 eV off (root mean square). Half of the valence offsets were within 0.38 eV, but 19 missed by over 1 eV, and the worst by 3.9 eV. Sorted afterwards, those with a face that is said to be made neutral by a partly filled plane, or with a warning of a field, did no better than predicting no change, and those with a gap of over 6 eV were about 1.2 eV off. The work and the dipole are unchecked. About a fifth of the library was added after this comparison: most of its magnets, ordered alloys and semimetals, every crystal of over 24 atoms, and those with Pr, Nd or a noble gas.", "properties": {"valence offset": {"bar": "missed, with a mean error in a change of 0.92 eV, against a bar of 0.35 and 1.76 for predicting no change", "least_change_taken_as_resolved": "0.95 eV"}, "conduction offset": {"bar": "missed, with a mean error in a change of 0.70 eV, against a bar of 0.35 and 1.42 for predicting no change", "least_change_taken_as_resolved": "0.95 eV"}}}, "warnings": ["Nothing tests how far the two crystals would react in time, or whether this interface could be grown. Other faces, endings or oxygen contents can give very different values."], "caution": "Some of these results are doubtful; see the notes after them.", "substrate": {"formula": "LaAlO3", "space_group": "R-3c", "lattice_lengths_A": [5.35, 5.35, 13.066], "face": "(11-20)", "cells_in_the_ending": 1, "outer_planes_before_relaxing": "O₂, La₂Al₂O at 1.4 Å, O at 1.6 Å, O₄ at 2.8 Å (the cut goes through a plane of O₄, and leaves it partly filled, with O₂)", "on_the_relaxed_bare_face": "each element's outermost atom lies at a depth of 0.0 Å for O, 0.9 Å for La and 1.1 Å for Al", "hse06_gap_eV": 5.24, "r2scan_rvv10_gap_without_spin_orbit_coupling_eV": 4.34, "spin_orbit_coupling_included": true, "bare_ionisation_energy_eV": 7.44, "bare_electron_affinity_eV": 2.2}, "film": {"formula": "RuP2", "space_group": "Pnnm", "lattice_lengths_A": [5.105, 5.891, 2.889], "face": "(010)", "cells_in_the_ending": 1, "outer_planes_before_relaxing": "P, Ru at 0.7 Å, P at 1.5 Å, P at 2.9 Å", "on_the_relaxed_bare_face": "each element's outermost atom lies at a depth of 0.0 Å for P and 0.8 Å for Ru", "note": "The lattice lengths are the unstrained crystal's, and the bare levels the strained film's.", "hse06_gap_eV": 1.05, "r2scan_rvv10_gap_without_spin_orbit_coupling_eV": 0.61, "spin_orbit_coupling_included": true, "bare_ionisation_energy_eV": 6.24, "bare_electron_affinity_eV": 5.19}, "fit": "5 cells of RuP₂(010) on 2 of LaAlO₃(11-20), with [100] along [1-10-1], in 80.7 Å² and 260 atoms; the film is strained by +4.8% and +4.5% in the plane and −1.2% along its normal", "values": {"valence_offset_eV": 1.72, "conduction_offset_eV": -2.48, "work_of_separation_J_per_m2": 1.49, "shortest_distance_across_A": 2.22, "interface_dipole_eV": 0.51, "alignment": "straddling (type I), with the lower conduction edge in RuP₂ and the higher valence edge in RuP₂"}, "standard_errors": {"work_of_separation_J_per_m2": 0.1, "valence_offset_eV": 0.62, "conduction_offset_eV": 0.62, "interface_dipole_eV": 0.57, "shortest_distance_across_A": 0.29}, "definitions": {"valence_offset_eV": "The film's valence edge less the substrate's.", "conduction_offset_eV": "The film's conduction edge less the substrate's.", "work_of_separation_J_per_m2": "The energy to part the interface into two relaxed slabs, with the film still strained.", "shortest_distance_across_A": "The shortest distance between an atom of the substrate and one of the film.", "interface_dipole_eV": "How far joining raises the film's levels against the substrate's, from where a common vacuum level puts them.", "standard_errors": "Rough allowances for tied endings, a field in a slab, charge in r²SCAN's bands or a semimetal's gap on the k-mesh. They aren't statistical, and leave out the method's own error."}, "search": ["the learned potential PET-MAD, with D3's dispersion, relaxed 32 placings of 3 pairs of endings, and has a work of separation of 1.64 J/m² for this one", "LaAlO₃ ends, before relaxing and in one cell of its face, in O₂, La₂Al₂O at 1.4 Å, O at 1.6 Å, O₄ at 2.8 Å (the cut goes through a plane of O₄, and leaves it partly filled, with O₂)", "RuP₂ ends, before relaxing and in one cell of its face, in P, Ru at 0.7 Å, P at 1.5 Å, P at 2.9 Å"], "other_endings": ["in the same DFT with LaAlO₃ ending in O₂, La₂Al₂O at 1.2 Å, O at 1.4 Å, O₄ at 2.6 Å (the cut goes through a plane of O₄, and leaves it partly filled, with O₂), which ranks 0.04 J/m² behind: valence offset +2.95 eV, conduction offset −1.25 eV, dipole +1.65 eV and work of separation 1.30 J/m², with a bare ionisation energy of 7.54 eV for LaAlO₃ and P–O nearest across (its joined cell's furthest atom, of Ru, moved 0.42 Å; less sure, for next to no gap in the joined cell and states deep in a bare slab's gap)", "in the same DFT with LaAlO₃ ending in another arrangement of the same planes, which ranks 0.13 J/m² behind: valence offset +3.01 eV, conduction offset −1.19 eV, dipole +1.60 eV and work of separation 1.31 J/m², with a bare ionisation energy of 7.64 eV for LaAlO₃ and P–O nearest across (its joined cell's furthest atom, of O, moved 0.43 Å; less sure, for next to no gap in the joined cell and states deep in a bare slab's gap)", "another pair of endings ties with the first, in this ranking or in the potential's alone, so its values could have come first"], "bonding": "shortest distance across 2.22 Å (Ru–O, the film's atom first); contacts within 1.17 times their covalent radii and 0.7 Å of both atoms' shortest: Ru–O 5.0 per nm² at 2.22–2.39 Å, P–La 6.2 per nm² at 3.08–3.30 Å", "structure": {"cell_A": [[5.339, 0.0, 0.0], [-0.041, 15.116, 0.0], [0.0, 0.0, 56.0]], "symbols": "O O O La La Al Al O O O O O O La La Al Al O O O O O O La La Al Al O O O O O O La La Al Al O O O O O O La La Al Al O O O O O O La La Al Al O O O O O O La La Al Al O O O O O O La La Al Al O O O O O O La La Al Al O O O O O O La La Al Al O O O O O O La La Al Al O O O O O O La La Al Al O O O O O O La La Al Al O O O O O O La La Al Al O O O P Ru P P Ru P P Ru P P Ru P P Ru P P Ru P P Ru P P Ru P P Ru P P Ru P P Ru P P Ru P P Ru P P Ru P P Ru P P Ru P P Ru P P Ru P P Ru P P Ru P P Ru P P Ru P P Ru P P Ru P P Ru P P Ru P P Ru P P Ru P P Ru P P Ru P P Ru P P Ru P P Ru P P Ru P P Ru P P Ru P P Ru P P Ru P P Ru P P Ru P", "substrate_atoms": 140, "positions_from_the_learned_potential_A": [[1.66, 0.02, 7.45], [1.63, 3.77, 7.49], [5.16, 5.68, 8.29], [2.6, 5.68, 8.42], [2.6, 1.9, 8.43], [0.15, 7.53, 8.54], [0.14, 3.81, 8.56], [5.23, 1.88, 8.46], [3.91, 3.82, 9.64], [1.24, 7.45, 9.96], [3.96, 7.52, 9.72], [1.19, 3.87, 10.03], [2.65, 1.89, 11.03], [5.32, 1.88, 11.16], [5.28, 5.69, 11.19], [2.67, 3.77, 11.16], [2.64, 7.56, 11.16], [2.71, 5.67, 11.28], [1.33, 0.09, 12.51], [4.09, 3.67, 12.4], [1.44, 3.69, 12.62], [4.0, 0.1, 12.51], [5.32, 5.67, 13.69], [2.65, 5.67, 13.84], [2.66, 1.89, 13.84], [5.32, 7.56, 13.84], [5.33, 3.78, 13.84], [5.33, 1.89, 13.99], [3.92, 3.89, 15.1], [1.39, 7.45, 15.1], [4.06, 7.45, 15.25], [1.25, 3.89, 15.25], [2.66, 1.89, 16.36], [5.33, 1.89, 16.51], [5.32, 5.67, 16.51], [2.66, 3.78, 16.51], [2.65, 7.56, 16.51], [2.65, 5.67, 16.66], [1.26, 0.11, 17.77], [4.07, 3.67, 17.77], [1.4, 3.67, 17.92], [3.93, 0.11, 17.92], [5.32, 5.67, 19.04], [2.65, 5.67, 19.19], [2.66, 1.89, 19.19], [5.32, 7.56, 19.19], [5.33, 3.78, 19.19], [5.33, 1.89, 19.34], [3.98, 3.86, 20.51], [1.42, 7.46, 20.41], [4.08, 7.48, 20.63], [1.32, 3.89, 20.51], [2.67, 1.89, 21.72], [5.29, 1.91, 21.85], [-0.01, 5.67, 21.83], [2.65, 3.79, 21.85], [2.64, 7.56, 21.87], [2.69, 5.69, 21.96], [1.19, 0.04, 22.98], [3.89, 3.71, 23.29], [1.26, 3.75, 23.06], [3.82, 0.08, 23.38], [5.21, 5.67, 24.3], [2.57, 5.66, 24.57], [2.53, 1.9, 24.59], [0.03, 0.02, 24.39], [0.04, 3.78, 24.4], [5.28, 1.9, 24.41], [1.4, 7.36, 25.65], [1.39, 3.77, 25.64], [1.64, 7.58, 7.45], [1.61, 11.33, 7.49], [5.14, 13.24, 8.29], [2.58, 13.24, 8.42], [2.58, 9.45, 8.43], [0.13, 15.09, 8.54], [0.12, 11.37, 8.56], [5.21, 9.44, 8.46], [3.89, 11.38, 9.64], [1.22, 15.01, 9.96], [3.94, 15.08, 9.72], [1.17, 11.43, 10.03], [2.63, 9.45, 11.03], [5.3, 9.44, 11.16], [5.26, 13.25, 11.19], [2.65, 11.33, 11.16], [2.66, 0.01, 11.16], [2.69, 13.22, 11.28], [1.31, 7.65, 12.51], [4.07, 11.23, 12.4], [1.42, 11.25, 12.62], [3.98, 7.66, 12.51], [5.3, 13.23, 13.69], [2.63, 13.23, 13.84], [2.64, 9.45, 13.84], [5.3, 15.12, 13.84], [5.31, 11.34, 13.84], [5.31, 9.45, 13.99], [3.9, 11.44, 15.1], [1.37, 15.01, 15.1], [4.04, 15.01, 15.25], [1.23, 11.44, 15.25], [2.64, 9.45, 16.36], [5.31, 9.45, 16.51], [5.3, 13.23, 16.51], [2.64, 11.34, 16.51], [2.63, 15.12, 16.51], [2.63, 13.23, 16.66], [1.24, 7.66, 17.77], [4.05, 11.23, 17.77], [1.38, 11.23, 17.92], [3.91, 7.66, 17.92], [5.3, 13.23, 19.04], [2.63, 13.23, 19.19], [2.64, 9.45, 19.19], [5.3, 15.12, 19.19], [5.31, 11.34, 19.19], [5.31, 9.45, 19.34], [3.96, 11.41, 20.52], [1.4, 15.01, 20.4], [4.06, 15.03, 20.62], [1.29, 11.44, 20.52], [2.64, 9.45, 21.73], [5.28, 9.47, 21.88], [-0.03, 13.21, 21.83], [2.62, 11.34, 21.87], [2.62, 15.11, 21.85], [2.67, 13.22, 21.97], [1.17, 7.61, 23.01], [3.87, 11.2, 23.35], [1.24, 11.29, 23.09], [3.81, 7.7, 23.42], [5.19, 13.24, 24.3], [2.55, 13.25, 24.57], [2.56, 9.46, 24.66], [0.03, 7.56, 24.45], [0.03, 11.35, 24.47], [0.07, 9.45, 24.54], [1.41, 0.04, 25.6], [1.37, 11.56, 25.7], [1.69, 0.4, 48.55], [3.33, 14.02, 47.91], [5.17, 0.41, 47.29], [2.51, 14.02, 45.8], [0.77, 0.41, 45.08], [4.32, 14.01, 44.38], [1.66, 0.41, 42.91], [3.4, 14.01, 42.2], [5.21, 0.41, 41.48], [2.5, 14.02, 40.0], [0.77, 0.41, 39.28], [4.3, 14.01, 38.57], [1.66, 0.41, 37.09], [3.4, 14.01, 36.38], [5.21, 0.41, 35.66], [2.5, 14.02, 34.18], [0.77, 0.41, 33.46], [4.3, 14.01, 32.75], [1.66, 0.41, 31.26], [3.39, 14.01, 30.56], [5.22, 0.4, 29.81], [2.47, 13.98, 28.36], [0.7, 0.34, 27.67], [4.27, 13.97, 27.02], [1.65, 12.5, 48.55], [3.33, 10.99, 47.91], [5.14, 12.5, 47.29], [2.52, 10.99, 45.8], [0.74, 12.5, 45.08], [4.33, 10.99, 44.38], [1.63, 12.5, 42.91], [3.41, 10.99, 42.2], [5.18, 12.5, 41.48], [2.51, 10.99, 40.0], [0.73, 12.51, 39.28], [4.3, 10.99, 38.57], [1.63, 12.5, 37.09], [3.41, 10.99, 36.38], [5.18, 12.5, 35.66], [2.51, 10.99, 34.18], [0.73, 12.51, 33.46], [4.3, 10.99, 32.75], [1.63, 12.51, 31.27], [3.4, 10.99, 30.58], [5.18, 12.5, 29.83], [2.45, 10.97, 28.42], [0.66, 12.39, 27.7], [4.21, 10.94, 27.04], [1.66, 9.47, 48.55], [3.34, 7.97, 47.91], [5.14, 9.48, 47.29], [2.53, 7.97, 45.8], [0.75, 9.48, 45.08], [4.34, 7.96, 44.38], [1.64, 9.48, 42.91], [3.42, 7.97, 42.2], [5.19, 9.48, 41.48], [2.52, 7.97, 40.0], [0.74, 9.48, 39.28], [4.31, 7.97, 38.57], [1.64, 9.48, 37.09], [3.42, 7.97, 36.38], [5.19, 9.48, 35.66], [2.52, 7.97, 34.18], [0.74, 9.48, 33.46], [4.31, 7.97, 32.75], [1.65, 9.48, 31.29], [3.41, 7.98, 30.58], [5.18, 9.48, 29.9], [2.46, 8.01, 28.41], [0.6, 9.49, 27.82], [4.22, 8.03, 27.04], [1.67, 6.45, 48.55], [3.35, 4.95, 47.91], [5.15, 6.45, 47.29], [2.54, 4.95, 45.8], [0.76, 6.46, 45.08], [4.34, 4.94, 44.38], [1.65, 6.46, 42.91], [3.43, 4.94, 42.2], [5.19, 6.46, 41.48], [2.53, 4.95, 40.0], [0.75, 6.46, 39.28], [4.32, 4.94, 38.57], [1.65, 6.46, 37.09], [3.43, 4.94, 36.38], [5.19, 6.46, 35.66], [2.53, 4.95, 34.18], [0.75, 6.46, 33.46], [4.32, 4.94, 32.75], [1.64, 6.46, 31.27], [3.41, 4.96, 30.56], [5.2, 6.46, 29.83], [2.49, 4.99, 28.37], [0.67, 6.58, 27.7], [4.29, 4.98, 27.03], [1.68, 3.43, 48.55], [3.36, 1.92, 47.91], [5.16, 3.43, 47.29], [2.55, 1.92, 45.8], [0.77, 3.43, 45.08], [4.35, 1.92, 44.38], [1.65, 3.43, 42.91], [3.43, 1.92, 42.2], [5.2, 3.43, 41.48], [2.54, 1.92, 40.0], [0.76, 3.44, 39.28], [4.33, 1.92, 38.57], [1.65, 3.43, 37.09], [3.43, 1.92, 36.38], [5.2, 3.43, 35.66], [2.54, 1.92, 34.18], [0.76, 3.44, 33.46], [4.33, 1.92, 32.75], [1.65, 3.44, 31.26], [3.42, 1.92, 30.56], [5.21, 3.45, 29.82], [2.5, 1.92, 28.36], [0.69, 3.51, 27.68], [4.32, 1.92, 27.07]], "relaxed_positions_A": [[1.66, 0.02, 7.45], [1.63, 3.77, 7.49], [5.16, 5.68, 8.29], [2.6, 5.68, 8.42], [2.6, 1.9, 8.43], [0.15, 7.53, 8.54], [0.14, 3.81, 8.56], [5.23, 1.88, 8.46], [3.91, 3.82, 9.64], [1.24, 7.45, 9.96], [3.96, 7.52, 9.72], [1.19, 3.87, 10.03], [2.65, 1.89, 11.03], [5.32, 1.88, 11.16], [5.28, 5.69, 11.19], [2.67, 3.77, 11.16], [2.64, 7.56, 11.16], [2.71, 5.67, 11.28], [1.33, 0.09, 12.51], [4.09, 3.67, 12.4], [1.44, 3.69, 12.62], [4.0, 0.1, 12.51], [5.32, 5.67, 13.69], [2.65, 5.67, 13.84], [2.66, 1.89, 13.84], [5.32, 7.56, 13.84], [5.33, 3.78, 13.84], [5.33, 1.89, 13.99], [3.92, 3.89, 15.1], [1.39, 7.45, 15.1], [4.06, 7.45, 15.25], [1.25, 3.89, 15.25], [2.66, 1.89, 16.36], [5.33, 1.89, 16.51], [5.32, 5.67, 16.51], [2.66, 3.78, 16.51], [2.65, 7.56, 16.51], [2.65, 5.67, 16.66], [1.26, 0.11, 17.77], [4.07, 3.67, 17.77], [1.4, 3.67, 17.92], [3.93, 0.11, 17.92], [5.32, 5.67, 19.04], [2.65, 5.67, 19.19], [2.66, 1.89, 19.19], [5.32, 7.56, 19.19], [5.33, 3.78, 19.19], [5.33, 1.89, 19.34], [3.98, 3.86, 20.52], [1.42, 7.46, 20.42], [4.08, 7.48, 20.64], [1.32, 3.89, 20.52], [2.67, 1.89, 21.76], [5.29, 1.9, 21.86], [-0.02, 5.67, 21.84], [2.64, 3.8, 21.86], [2.64, 7.56, 21.87], [2.69, 5.69, 21.98], [1.2, 0.03, 23.01], [3.9, 3.72, 23.32], [1.27, 3.75, 23.09], [3.83, 0.06, 23.41], [5.23, 5.68, 24.33], [2.57, 5.67, 24.56], [2.53, 1.9, 24.58], [0.05, 0.01, 24.42], [0.06, 3.78, 24.43], [5.29, 1.89, 24.42], [1.41, 7.4, 25.69], [1.4, 3.77, 25.68], [1.64, 7.58, 7.45], [1.61, 11.33, 7.49], [5.14, 13.24, 8.29], [2.58, 13.24, 8.42], [2.58, 9.45, 8.43], [0.13, 15.09, 8.54], [0.12, 11.37, 8.56], [5.21, 9.44, 8.46], [3.89, 11.38, 9.64], [1.22, 15.01, 9.96], [3.94, 15.08, 9.72], [1.17, 11.43, 10.03], [2.63, 9.45, 11.03], [5.3, 9.44, 11.16], [5.26, 13.25, 11.19], [2.65, 11.33, 11.16], [2.66, 0.01, 11.16], [2.69, 13.22, 11.28], [1.31, 7.65, 12.51], [4.07, 11.23, 12.4], [1.42, 11.25, 12.62], [3.98, 7.66, 12.51], [5.3, 13.23, 13.69], [2.63, 13.23, 13.84], [2.64, 9.45, 13.84], [5.3, 15.12, 13.84], [5.31, 11.34, 13.84], [5.31, 9.45, 13.99], [3.9, 11.44, 15.1], [1.37, 15.01, 15.1], [4.04, 15.01, 15.25], [1.23, 11.44, 15.25], [2.64, 9.45, 16.36], [5.31, 9.45, 16.51], [5.3, 13.23, 16.51], [2.64, 11.34, 16.51], [2.63, 15.12, 16.51], [2.63, 13.23, 16.66], [1.24, 7.66, 17.77], [4.05, 11.23, 17.77], [1.38, 11.23, 17.92], [3.91, 7.66, 17.92], [5.3, 13.23, 19.04], [2.63, 13.23, 19.19], [2.64, 9.45, 19.19], [5.3, 15.12, 19.19], [5.31, 11.34, 19.19], [5.31, 9.45, 19.34], [3.96, 11.42, 20.53], [1.4, 15.01, 20.41], [4.06, 15.03, 20.64], [1.29, 11.44, 20.53], [2.65, 9.45, 21.74], [5.29, 9.46, 21.88], [-0.04, 13.21, 21.84], [2.62, 11.34, 21.87], [2.62, 15.1, 21.86], [2.67, 13.22, 21.99], [1.19, 7.62, 23.03], [3.88, 11.22, 23.35], [1.26, 11.27, 23.12], [3.82, 7.69, 23.42], [5.22, 13.22, 24.33], [2.55, 13.23, 24.57], [2.58, 9.45, 24.65], [0.04, 7.57, 24.47], [0.05, 11.33, 24.48], [0.04, 9.45, 24.55], [1.41, 0.03, 25.65], [1.38, 11.51, 25.74], [1.67, 0.4, 48.61], [3.31, 14.02, 47.97], [5.15, 0.41, 47.35], [2.5, 14.01, 45.86], [0.76, 0.41, 45.15], [4.3, 14.01, 44.44], [1.65, 0.41, 42.97], [3.39, 14.01, 42.26], [5.19, 0.41, 41.54], [2.49, 14.02, 40.06], [0.75, 0.41, 39.35], [4.28, 14.01, 38.63], [1.65, 0.41, 37.15], [3.39, 14.01, 36.44], [5.19, 0.41, 35.72], [2.49, 14.02, 34.24], [0.75, 0.41, 33.53], [4.28, 14.01, 32.81], [1.66, 0.41, 31.34], [3.38, 14.01, 30.63], [5.22, 0.41, 29.88], [2.47, 14.0, 28.45], [0.69, 0.36, 27.76], [4.25, 14.03, 27.06], [1.64, 12.49, 48.61], [3.32, 10.99, 47.97], [5.12, 12.5, 47.35], [2.51, 10.99, 45.86], [0.73, 12.5, 45.15], [4.31, 10.99, 44.44], [1.61, 12.5, 42.97], [3.39, 10.99, 42.26], [5.16, 12.5, 41.54], [2.49, 10.99, 40.06], [0.72, 12.51, 39.35], [4.29, 10.99, 38.63], [1.61, 12.5, 37.15], [3.39, 10.99, 36.44], [5.16, 12.5, 35.72], [2.49, 10.99, 34.24], [0.72, 12.51, 33.53], [4.29, 10.99, 32.81], [1.63, 12.51, 31.34], [3.39, 10.99, 30.63], [5.18, 12.52, 29.89], [2.45, 10.99, 28.47], [0.64, 12.41, 27.79], [4.22, 11.0, 27.06], [1.65, 9.47, 48.61], [3.33, 7.97, 47.97], [5.13, 9.48, 47.35], [2.51, 7.97, 45.86], [0.73, 9.48, 45.15], [4.32, 7.96, 44.44], [1.62, 9.48, 42.97], [3.4, 7.97, 42.26], [5.17, 9.48, 41.54], [2.5, 7.97, 40.06], [0.73, 9.48, 39.35], [4.3, 7.97, 38.63], [1.62, 9.48, 37.15], [3.4, 7.97, 36.44], [5.17, 9.48, 35.72], [2.5, 7.97, 34.24], [0.73, 9.48, 33.53], [4.3, 7.97, 32.81], [1.64, 9.48, 31.34], [3.4, 7.97, 30.63], [5.17, 9.48, 29.92], [2.46, 7.97, 28.46], [0.59, 9.49, 27.85], [4.23, 7.96, 27.06], [1.65, 6.45, 48.61], [3.33, 4.95, 47.97], [5.14, 6.45, 47.35], [2.52, 4.94, 45.86], [0.74, 6.45, 45.15], [4.33, 4.94, 44.44], [1.63, 6.46, 42.97], [3.41, 4.94, 42.26], [5.18, 6.45, 41.54], [2.51, 4.95, 40.06], [0.73, 6.46, 39.35], [4.3, 4.94, 38.63], [1.63, 6.46, 37.15], [3.41, 4.94, 36.44], [5.18, 6.45, 35.72], [2.51, 4.95, 34.24], [0.73, 6.46, 33.53], [4.3, 4.94, 32.81], [1.64, 6.45, 31.34], [3.41, 4.95, 30.63], [5.2, 6.44, 29.88], [2.5, 4.95, 28.45], [0.65, 6.55, 27.78], [4.27, 4.92, 27.06], [1.66, 3.42, 48.61], [3.34, 1.92, 47.97], [5.14, 3.43, 47.35], [2.53, 1.92, 45.86], [0.75, 3.43, 45.15], [4.34, 1.92, 44.44], [1.64, 3.43, 42.97], [3.42, 1.92, 42.26], [5.19, 3.43, 41.54], [2.52, 1.92, 40.06], [0.74, 3.44, 39.35], [4.31, 1.92, 38.63], [1.64, 3.43, 37.15], [3.42, 1.92, 36.44], [5.19, 3.43, 35.72], [2.52, 1.92, 34.24], [0.74, 3.44, 33.53], [4.31, 1.92, 32.81], [1.65, 3.43, 31.34], [3.4, 1.92, 30.64], [5.22, 3.43, 29.89], [2.51, 1.92, 28.47], [0.69, 3.47, 27.77], [4.27, 1.92, 27.11]], "largest_force_eV_per_A": 0.032}, "notes_on_the_results": {"warnings": ["LaAlO₃'s bare levels, and so the dipole, are those of its partly filled plane, and may be far from a real surface's. So may the line-up, where the crystals hardly bond.", "Alone, the slab of RuP₂ has states deep in its gap, as a face that isn't fully reconstructed does. Its bare levels, the dipole and the work may therefore be far from a real surface's, and so may the line-up where the crystals hardly bond.", "The joined cell has next to no gap in r²SCAN, so the offsets depend on how the states there are filled."]}, "run_times": ["structure search with the learned potential PET-MAD and D3 (260 atoms): 706 s on 16 vCPUs (AMD EPYC).", "r²SCAN+rVV10 potentials and edges of a bulk crystal in our DFT code, 2 runs (6 to 10 atoms): 6 to 9 s each on 16 vCPUs (AMD EPYC, Intel Xeon).", "HSE06 band edges of a bulk crystal in our DFT code, 2 runs (6 to 10 atoms): 5 to 6 s each on 16 vCPUs (AMD EPYC).", "r²SCAN+rVV10 relaxation of a slab in our DFT code, 7 runs (120 to 260 atoms): 154 to 3,302 s each on 16 vCPUs (Intel Xeon).", "r²SCAN+rVV10 single point of a slab in our DFT code, 7 runs (120 to 260 atoms): 71 to 580 s each on 16 vCPUs (AMD EPYC, Intel Xeon)."]}